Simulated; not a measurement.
{"material": "I-4 ZnGa₂Te₄(100) on P4/nmm ThOSe(001)", "family": "junctions of semiconductors and insulators", "design": {"substrate": "ThOSe", "film": "ZnGa2Te4", "fit": 1}, "method": "One abrupt interface between two stoichiometric slabs in vacuum, at 0 K, with the film strained to the substrate. Indices are on the axes of each space group's standard setting. Each crystal was relaxed beforehand in r²SCAN+rVV10 in VASP. The learned potential PET-MAD ranked its faces and endings, and with D3 chose the arrangement, and but for magnetic metals and some other magnets set the film's thinning and inner displacements and each slab's far face, which DFT holds as they are. r²SCAN+rVV10 in our DFT code (PAW, 480 eV, dipole correction) relaxed up to 6 Å on each side of the interface, and the same atoms of each slab alone, for up to three pairs of endings. The values are those of the pair with the highest work of separation less the cost of its two cuts, which is the potential's less what the bare slabs gain in DFT. Band edges are those of the unstrained bulk crystals in HSE06, plus any spin–orbit shift from r²SCAN in VASP, lined up by the atoms' potentials in each slab's middle, and followed to the interface along any field there.", "check_against_measurements": {"summary": "The valence offsets were compared with published measurements on 103 pairs, whatever face was measured, and the conduction offsets on 40, many of them derived from measured gaps. They were 0.91 and 0.93 eV off (root mean square). Half of the valence offsets were within 0.38 eV, but 19 missed by over 1 eV, and the worst by 3.9 eV. Sorted afterwards, those with a face that is said to be made neutral by a partly filled plane, or with a warning of a field, did no better than predicting no change, and those with a gap of over 6 eV were about 1.2 eV off. The work and the dipole are unchecked. About a fifth of the library was added after this comparison: most of its magnets, ordered alloys and semimetals, every crystal of over 24 atoms, and those with Pr, Nd or a noble gas.", "properties": {"valence offset": {"bar": "missed, with a mean error in a change of 0.92 eV, against a bar of 0.35 and 1.76 for predicting no change", "least_change_taken_as_resolved": "0.95 eV"}, "conduction offset": {"bar": "missed, with a mean error in a change of 0.70 eV, against a bar of 0.35 and 1.42 for predicting no change", "least_change_taken_as_resolved": "0.95 eV"}}}, "known_limit": "Our DFT code often warns that a k-mesh, which is shifted off Γ, lacks the crystal's symmetry. For 107 bulk crystals with that warning, the HSE06 gaps were within 0.1 eV of VASP's. Its effect on the slabs is untested.", "warnings": ["Nothing tests how far the two crystals would react in time, or whether this interface could be grown. Other faces, endings or oxygen contents can give very different values."], "caution": "Some of these results are doubtful; see the notes after them.", "substrate": {"formula": "ThOSe", "space_group": "P4/nmm", "lattice_lengths_A": [4.03, 4.03, 7.042], "face": "(001)", "cells_in_the_ending": 1, "outer_planes_before_relaxing": "Se, Th at 1.2 Å, O₂ at 2.5 Å", "on_the_relaxed_bare_face": "each element's outermost atom lies at a depth of 0.0 Å for Se, 1.3 Å for Th and 2.6 Å for O", "hse06_gap_eV": 1.31, "r2scan_rvv10_gap_without_spin_orbit_coupling_eV": 1.17, "spin_orbit_coupling_included": true, "bare_ionisation_energy_eV": 6.3, "bare_electron_affinity_eV": 4.99}, "film": {"formula": "ZnGa2Te4", "space_group": "I-4", "lattice_lengths_A": [5.977, 5.977, 11.822], "face": "(100)", "cells_in_the_ending": 1, "outer_planes_before_relaxing": "Te₂, ZnGa₂ at 1.6 Å, Te₄ at 3.1 Å (the cut goes through a plane of Te₄, and leaves it partly filled, with Te₂)", "on_the_relaxed_bare_face": "each element's outermost atom lies at a depth of 0.0 Å for Te, 1.5 Å for Ga and 2.0 Å for Zn", "note": "The lattice lengths are the unstrained crystal's, and the bare levels the strained film's.", "hse06_gap_eV": 1.54, "r2scan_rvv10_gap_without_spin_orbit_coupling_eV": 1.39, "spin_orbit_coupling_included": true, "bare_ionisation_energy_eV": 5.66, "bare_electron_affinity_eV": 4.12}, "fit": "1 cell of ZnGa₂Te₄(100) on 4 of ThOSe(001), with [010] along [110], in 65.0 Å² and 152 atoms; the film is strained by −3.6% and −4.7% in the plane and +4.0% along its normal", "values": {"valence_offset_eV": 0.05, "conduction_offset_eV": 0.28, "work_of_separation_J_per_m2": 0.25, "shortest_distance_across_A": 3.49, "interface_dipole_eV": -0.6, "alignment": "between types I and II, as the two valence edges are nearly level"}, "standard_errors": {}, "definitions": {"valence_offset_eV": "The film's valence edge less the substrate's.", "conduction_offset_eV": "The film's conduction edge less the substrate's.", "work_of_separation_J_per_m2": "The energy to part the interface into two relaxed slabs, with the film still strained.", "shortest_distance_across_A": "The shortest distance between an atom of the substrate and one of the film.", "interface_dipole_eV": "How far joining raises the film's levels against the substrate's, from where a common vacuum level puts them."}, "search": ["the learned potential PET-MAD, with D3's dispersion, relaxed 32 placings, and has a work of separation of 0.23 J/m² for this one", "ThOSe ends, before relaxing and in one cell of its face, in Se, Th at 1.2 Å, O₂ at 2.5 Å", "ZnGa₂Te₄ ends, before relaxing and in one cell of its face, in Te₂, ZnGa₂ at 1.6 Å, Te₄ at 3.1 Å (the cut goes through a plane of Te₄, and leaves it partly filled, with Te₂)"], "other_endings": [], "bonding": "shortest distance across 3.49 Å (Te–Se, the film's atom first); contacts within 1.17 times their covalent radii and 0.7 Å of both atoms' shortest: Te–Th 3.1 per nm² at 3.68–3.75 Å", "structure": {"cell_A": [[4.03, 4.03, 0.0], [-8.06, 8.06, 0.0], [0.0, 0.0, 67.2]], "symbols": "Se Th O O Th Se Se Th O O Th Se Se Th O O Th Se Se Th O O Th Se Se Th O O Th Se Se Th O O Th Se Se Th O O Th Se Se Th O O Th Se Se Th O O Th Se Se Th O O Th Se Se Th O O Th Se Se Th O O Th Se Se Th O O Th Se Se Th O O Th Se Se Th O O Th Se Se Th O O Th Se Te Te Zn Ga Ga Te Te Te Te Zn Ga Ga Te Te Te Te Zn Ga Ga Te Te Te Te Zn Ga Ga Te Te Te Te Zn Ga Ga Te Te Te Te Zn Ga Ga Te Te Te Te Zn Ga Ga Te Te Te Te Zn Ga Ga Te Te", "substrate_atoms": 96, "positions_from_the_learned_potential_A": [[-2.02, 4.03, 6.65], [-4.03, 6.04, 7.94], [-4.03, 4.03, 9.23], [-2.01, 6.05, 9.23], [-2.02, 4.03, 10.55], [-4.03, 6.05, 11.76], [-2.02, 4.03, 13.7], [-4.03, 6.05, 14.93], [-4.03, 4.03, 16.25], [-2.02, 6.05, 16.25], [-2.02, 4.03, 17.58], [-4.03, 6.05, 18.8], [-2.02, 4.03, 20.75], [-4.03, 6.05, 21.97], [-4.03, 4.03, 23.3], [-2.02, 6.05, 23.3], [-2.02, 4.03, 24.62], [-4.03, 6.05, 25.84], [-2.02, 4.03, 27.79], [-4.04, 6.05, 29.02], [-0.0, 8.05, 30.32], [-2.01, 6.05, 30.32], [-2.01, 4.03, 31.59], [-4.0, 6.02, 32.89], [-2.02, 8.06, 6.65], [-4.03, 10.07, 7.94], [-4.03, 8.06, 9.23], [-6.04, 6.05, 9.23], [-2.02, 8.06, 10.55], [-4.03, 10.08, 11.76], [-2.02, 8.06, 13.7], [-4.03, 10.08, 14.93], [-4.03, 8.06, 16.25], [-2.02, 10.08, 16.25], [-2.02, 8.06, 17.58], [-4.03, 10.08, 18.8], [-2.02, 8.06, 20.75], [-4.03, 10.08, 21.97], [-4.03, 8.06, 23.3], [-2.02, 10.08, 23.3], [-2.02, 8.06, 24.62], [-4.03, 10.08, 25.84], [-2.02, 8.06, 27.79], [-4.02, 10.07, 29.03], [-4.03, 8.05, 30.33], [-6.04, 6.04, 30.34], [-2.01, 8.06, 31.66], [-4.05, 10.09, 32.87], [-6.05, 8.06, 6.65], [-0.0, 2.01, 7.94], [-8.06, 8.06, 9.23], [-6.04, 10.08, 9.23], [-6.05, 8.06, 10.55], [0.0, 2.02, 11.76], [-6.05, 8.06, 13.7], [0.0, 2.02, 14.93], [0.0, 0.0, 16.25], [2.02, 2.02, 16.25], [-6.05, 8.06, 17.58], [0.0, 2.02, 18.8], [-6.05, 8.06, 20.75], [0.0, 2.02, 21.97], [0.0, 0.0, 23.3], [2.02, 2.02, 23.3], [-6.05, 8.06, 24.62], [0.0, 2.02, 25.84], [-6.05, 8.06, 27.79], [0.01, 2.01, 28.99], [0.01, 0.01, 30.32], [-6.05, 10.07, 30.32], [-6.04, 8.06, 31.69], [-0.04, 2.06, 32.88], [2.01, 4.03, 6.65], [-0.0, 6.04, 7.94], [0.0, 4.03, 9.23], [-2.01, 2.02, 9.23], [2.02, 4.03, 10.55], [0.0, 6.05, 11.76], [2.02, 4.03, 13.7], [0.0, 6.05, 14.93], [0.0, 4.03, 16.25], [2.02, 6.05, 16.25], [2.02, 4.03, 17.58], [0.0, 6.05, 18.8], [2.02, 4.03, 20.75], [0.0, 6.05, 21.97], [0.0, 4.03, 23.3], [2.02, 6.05, 23.3], [2.02, 4.03, 24.62], [0.0, 6.05, 25.84], [2.02, 4.03, 27.79], [-0.01, 6.05, 28.99], [0.0, 4.03, 30.29], [2.02, 6.04, 30.3], [2.01, 4.03, 31.59], [0.03, 6.0, 32.88], [-1.97, 4.29, 60.55], [2.2, 3.94, 60.46], [-3.37, 4.05, 58.49], [3.62, 4.12, 58.4], [0.05, 4.15, 59.01], [-3.88, 9.92, 57.32], [-3.93, 6.28, 57.27], [-0.04, 2.23, 57.1], [0.3, 5.99, 57.07], [-5.93, 10.13, 55.65], [-1.88, 6.1, 55.65], [-5.93, 6.11, 55.61], [-1.9, 3.92, 54.19], [2.13, 4.25, 54.16], [-2.07, 8.1, 54.0], [-5.77, 8.13, 53.98], [-3.92, 4.1, 52.54], [-7.94, 8.11, 52.53], [0.11, 4.09, 52.52], [-3.92, 9.97, 51.08], [-3.91, 6.26, 51.05], [-0.05, 2.06, 50.89], [0.27, 6.12, 50.87], [-5.94, 10.14, 49.43], [-1.89, 6.09, 49.42], [-5.94, 6.11, 49.42], [-1.9, 3.92, 47.98], [2.13, 4.25, 47.95], [-2.07, 8.1, 47.79], [-5.77, 8.13, 47.77], [-3.92, 4.1, 46.32], [-7.94, 8.11, 46.32], [0.11, 4.09, 46.31], [-3.92, 9.97, 44.87], [-3.91, 6.26, 44.84], [-0.05, 2.06, 44.68], [0.27, 6.12, 44.66], [-5.94, 10.14, 43.21], [-1.89, 6.09, 43.21], [-5.94, 6.11, 43.2], [-1.9, 3.92, 41.76], [2.13, 4.25, 41.73], [-2.07, 8.1, 41.57], [-5.77, 8.13, 41.55], [-3.91, 4.06, 40.11], [-7.95, 8.12, 40.1], [0.11, 4.08, 40.13], [-3.81, 9.93, 38.7], [-4.07, 6.27, 38.68], [-0.08, 2.09, 38.46], [0.31, 6.05, 38.4], [-5.88, 9.7, 37.25], [-1.97, 6.53, 37.32], [-5.98, 6.15, 36.79], [-1.48, 8.05, 35.37], [-6.44, 8.19, 35.33]], "relaxed_positions_A": [[-2.02, 4.03, 6.65], [-4.03, 6.04, 7.94], [-4.03, 4.03, 9.23], [-2.01, 6.05, 9.23], [-2.02, 4.03, 10.55], [-4.03, 6.05, 11.76], [-2.02, 4.03, 13.7], [-4.03, 6.05, 14.93], [-4.03, 4.03, 16.25], [-2.02, 6.05, 16.25], [-2.02, 4.03, 17.58], [-4.03, 6.05, 18.8], [-2.02, 4.03, 20.75], [-4.03, 6.05, 21.97], [-4.03, 4.03, 23.3], [-2.02, 6.05, 23.3], [-2.02, 4.03, 24.62], [-4.03, 6.05, 25.84], [-2.02, 4.03, 27.79], [-4.04, 6.05, 29.02], [-0.01, 8.05, 30.33], [-2.01, 6.05, 30.33], [-2.01, 4.03, 31.61], [-4.0, 6.02, 32.93], [-2.02, 8.06, 6.65], [-4.03, 10.07, 7.94], [-4.03, 8.06, 9.23], [-6.04, 6.05, 9.23], [-2.02, 8.06, 10.55], [-4.03, 10.08, 11.76], [-2.02, 8.06, 13.7], [-4.03, 10.08, 14.93], [-4.03, 8.06, 16.25], [-2.02, 10.08, 16.25], [-2.02, 8.06, 17.58], [-4.03, 10.08, 18.8], [-2.02, 8.06, 20.75], [-4.03, 10.08, 21.97], [-4.03, 8.06, 23.3], [-2.02, 10.08, 23.3], [-2.02, 8.06, 24.62], [-4.03, 10.08, 25.84], [-2.02, 8.06, 27.79], [-4.03, 10.07, 29.03], [-4.03, 8.06, 30.34], [-6.04, 6.04, 30.34], [-2.02, 8.06, 31.66], [-4.05, 10.09, 32.92], [-6.05, 8.06, 6.65], [-0.0, 2.01, 7.94], [-8.06, 8.06, 9.23], [-6.04, 10.08, 9.23], [-6.05, 8.06, 10.55], [0.0, 2.02, 11.76], [-6.05, 8.06, 13.7], [0.0, 2.02, 14.93], [0.0, 0.0, 16.25], [2.02, 2.02, 16.25], [-6.05, 8.06, 17.58], [0.0, 2.02, 18.8], [-6.05, 8.06, 20.75], [0.0, 2.02, 21.97], [0.0, 0.0, 23.3], [2.02, 2.02, 23.3], [-6.05, 8.06, 24.62], [0.0, 2.02, 25.84], [-6.05, 8.06, 27.79], [0.01, 2.01, 29.0], [0.01, 0.01, 30.33], [-6.05, 10.07, 30.33], [-6.05, 8.06, 31.69], [-0.03, 2.07, 32.94], [2.01, 4.03, 6.65], [-0.0, 6.04, 7.94], [0.0, 4.03, 9.23], [-2.01, 2.02, 9.23], [2.02, 4.03, 10.55], [0.0, 6.05, 11.76], [2.02, 4.03, 13.7], [0.0, 6.05, 14.93], [0.0, 4.03, 16.25], [2.02, 6.05, 16.25], [2.02, 4.03, 17.58], [0.0, 6.05, 18.8], [2.02, 4.03, 20.75], [0.0, 6.05, 21.97], [0.0, 4.03, 23.3], [2.02, 6.05, 23.3], [2.02, 4.03, 24.62], [0.0, 6.05, 25.84], [2.02, 4.03, 27.79], [-0.0, 6.05, 28.99], [0.0, 4.03, 30.3], [2.01, 6.05, 30.31], [2.01, 4.03, 31.61], [0.03, 6.0, 32.94], [-1.97, 4.29, 60.57], [2.2, 3.94, 60.49], [-3.37, 4.05, 58.52], [3.62, 4.12, 58.43], [0.05, 4.14, 59.04], [-3.89, 9.92, 57.35], [-3.93, 6.28, 57.3], [-0.04, 2.22, 57.13], [0.3, 5.99, 57.09], [-5.93, 10.12, 55.67], [-1.88, 6.1, 55.67], [-5.93, 6.1, 55.64], [-1.91, 3.92, 54.22], [2.13, 4.24, 54.19], [-2.07, 8.1, 54.03], [-5.77, 8.13, 54.01], [-3.93, 4.09, 52.56], [-7.94, 8.1, 52.56], [0.1, 4.09, 52.55], [-3.92, 9.96, 51.11], [-3.91, 6.26, 51.08], [-0.06, 2.05, 50.92], [0.27, 6.11, 50.9], [-5.94, 10.14, 49.46], [-1.9, 6.09, 49.45], [-5.94, 6.1, 49.44], [-1.91, 3.92, 48.0], [2.13, 4.24, 47.97], [-2.07, 8.1, 47.81], [-5.77, 8.13, 47.79], [-3.93, 4.09, 46.35], [-7.94, 8.1, 46.34], [0.1, 4.09, 46.34], [-3.92, 9.96, 44.9], [-3.91, 6.26, 44.87], [-0.06, 2.05, 44.71], [0.27, 6.11, 44.69], [-5.94, 10.14, 43.24], [-1.9, 6.09, 43.24], [-5.94, 6.1, 43.23], [-1.91, 3.92, 41.79], [2.13, 4.24, 41.76], [-2.07, 8.1, 41.6], [-5.77, 8.13, 41.58], [-3.91, 4.07, 40.13], [-7.95, 8.11, 40.11], [0.1, 4.09, 40.15], [-3.8, 9.92, 38.74], [-4.06, 6.27, 38.7], [-0.06, 2.09, 38.48], [0.3, 6.06, 38.43], [-5.85, 9.69, 37.26], [-1.97, 6.56, 37.33], [-5.98, 6.16, 36.81], [-1.48, 8.07, 35.38], [-6.46, 8.19, 35.34]], "largest_force_eV_per_A": 0.013}, "notes_on_the_results": {"warnings": ["ZnGa₂Te₄'s bare levels, and so the dipole, are those of its partly filled plane, and may be far from a real surface's. So may the line-up, where the crystals hardly bond."]}, "run_times": ["structure search with the learned potential PET-MAD and D3 (152 atoms): 150 s on 16 vCPUs (Intel Xeon).", "r²SCAN+rVV10 potentials and edges of a bulk crystal in our DFT code, 2 runs (6 to 7 atoms): 6 to 7 s each on 16 vCPUs (AMD EPYC).", "HSE06 band edges of a bulk crystal in our DFT code, 2 runs (6 to 7 atoms): 9 to 13 s each on 16 vCPUs (AMD EPYC).", "r²SCAN+rVV10 relaxation of a slab in our DFT code, 3 runs (56 to 152 atoms): 111 to 1,154 s each on 16 vCPUs (Intel Xeon).", "r²SCAN+rVV10 single point of a slab in our DFT code, 3 runs (56 to 152 atoms): 86 to 264 s each on 16 vCPUs (AMD EPYC, Intel Xeon)."]}